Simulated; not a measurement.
{"material": "Fm-3m Co(100) on P6₃mc AlN(10-10)", "family": "metals on semiconductors and insulators", "design": {"substrate": "AlN", "film": "Co Fm-3m", "fit": 1}, "method": "One abrupt interface between two stoichiometric slabs in vacuum, at 0 K, with the film strained to the substrate. Indices are on the axes of each space group's standard setting. Each crystal was relaxed beforehand in r²SCAN+rVV10 in VASP. The learned potential PET-MAD ranked its faces and endings, and with D3 chose the arrangement, and but for magnetic metals and some other magnets set the film's thinning and inner displacements and each slab's far face, which DFT holds as they are. r²SCAN+rVV10 in our DFT code (PAW, 480 eV, dipole correction) relaxed up to 6 Å on each side of the interface, and the same atoms of each slab alone, for up to three pairs of endings. The values are those of the pair with the highest work of separation less the cost of its two cuts, which is the potential's less what the bare slabs gain in DFT. Band edges are those of the unstrained bulk crystals in HSE06, plus any spin–orbit shift from r²SCAN in VASP, lined up by the atoms' potentials in each slab's middle, and followed to the interface along any field there.", "check_against_measurements": {"summary": "The barriers were compared with published measurements on 249 pairs, whatever face was measured and with a pair's two barriers related by its measured gap, and were 0.45 eV off for electrons and 0.53 for holes (root mean square), with the largest misses on wide gaps. Their differences between two substrates under one metal beat predicting none, though for electrons only narrowly without the gaps of over 5 eV, but those between two metals on one substrate didn't: they were 0.44 eV off against 0.38, though 70% of those measured at 0.2 eV or more had the right sign. The works were compared with those of 62 pairs, mostly from liquid drops on ceramics or glass and then raised by 28% (the median by which the solid metals' calculated surface energies exceed their liquids' measured surface tensions), and were 0.76 J/m² too high on average, most of all on nitrides, SiC and diamond, and their differences were worse than predicting none (1.04 against 0.54 J/m²). The dipole is unchecked. Where two metals' barriers were calculated to differ by 0.65 eV or more, the measured difference was typically a third of that, so a ranking of metals is the calculation's, and may not hold in real contacts. The 25 electron barriers that were calculated at 0.6 eV or less, with 1.5 eV or more for holes, were 0.5 eV too low on average. About a fifth of the library was added after this comparison: most of its magnets, ordered alloys and semimetals, every crystal of over 24 atoms, and those with Pr, Nd or a noble gas. Eleven electron barriers with those metals, seven of them Cr's, were then 0.77 eV off, or 0.43 without Cr on BN, which was 2.2 eV too low. Three more were stopped unfinished.", "properties": {"electron barrier": {"bar": "missed, with an error in a change of substrate of 0.63 eV, against a bar of 0.40 and 1.31 for predicting no change", "least_change_taken_as_resolved": "0.65 eV"}, "hole barrier": {"bar": "missed, with an error in a change of substrate of 0.80 eV, against a bar of 0.40 and 1.71 for predicting no change", "least_change_taken_as_resolved": "0.8 eV"}}, "failed": {"a barrier's change between two metals on one substrate": "an error of 0.44 eV, against a bar of 0.40 and 0.38 for predicting no change", "work of separation": "an error in a change of 1.04 J/m², against a bar of 0.45 and 0.54 for predicting no change"}}, "warnings": ["Nothing tests how far the two crystals would react in time, or whether this interface could be grown. Other faces, endings or oxygen contents can give very different values."], "caution": "Some of these results are doubtful; see the notes after them.", "substrate": {"formula": "AlN", "space_group": "P6_3mc", "lattice_lengths_A": [3.102, 3.102, 4.972], "face": "(10-10)", "cells_in_the_ending": 1, "outer_planes_before_relaxing": "AlN, AlN at 0.9 Å, AlN at 2.7 Å", "on_the_relaxed_bare_face": "each element's outermost atom lies at a depth of 0.0 Å for N and 0.2 Å for Al", "hse06_gap_eV": 5.64, "r2scan_rvv10_gap_without_spin_orbit_coupling_eV": 4.88, "spin_orbit_coupling_included": false, "bare_ionisation_energy_eV": 6.85, "bare_electron_affinity_eV": 1.21}, "film": {"formula": "Co", "space_group": "Fm-3m", "lattice_lengths_A": [3.502, 3.502, 3.502], "face": "(100)", "cells_in_the_ending": 1, "outer_planes_before_relaxing": "Co, Co at 1.8 Å", "note": "The lattice lengths are the unstrained crystal's, and the bare levels the strained film's.", "bare_work_function_eV": 4.45}, "fit": "10 cells of Co(100) on 4 of AlN(10-10), with [011] along [0001], in 61.7 Å² and 182 atoms; the film is strained by +0.4% and +0.2% in the plane and −0.3% along its normal", "values": {"electron_barrier_eV": 2.91, "hole_barrier_eV": 2.74, "work_of_separation_J_per_m2": 2.39, "shortest_distance_across_A": 2.05, "interface_dipole_eV": 0.33}, "standard_errors": {}, "definitions": {"electron_barrier_eV": "The substrate's conduction edge less the Fermi level.", "hole_barrier_eV": "The Fermi level less the substrate's valence edge.", "work_of_separation_J_per_m2": "The energy to part the interface into two relaxed slabs, with the film still strained.", "shortest_distance_across_A": "The shortest distance between an atom of the substrate and one of the film.", "interface_dipole_eV": "How far joining raises the film's levels against the substrate's, from where a common vacuum level puts them."}, "search": ["the learned potential PET-MAD, with D3's dispersion, relaxed 32 placings, and has a work of separation of 2.99 J/m² for this one", "AlN ends, before relaxing and in one cell of its face, in AlN, AlN at 0.9 Å, AlN at 2.7 Å", "the potential has no spin, and was given Ni in place of Co", "in the search, ferromagnetic Co kept its bulk's structure throughout"], "other_endings": [], "bonding": "shortest distance across 2.05 Å (Co–N, the film's atom first); contacts within 1.17 times their covalent radii and 0.7 Å of both atoms' shortest: Co–N 8.1 per nm² at 2.05–2.25 Å, Co–Al 19.5 per nm² at 2.45–2.88 Å", "structure": {"cell_A": [[0.0, 4.972, 0.0], [-12.406, 0.0, 0.0], [0.0, 0.0, 43.2]], "symbols": "Al N Al N Al N Al N Al N Al N Al N Al N Al N Al N Al N Al N Al N Al N Al N Al N Al N Al N Al N Al N Al N Al N Al N Al N Al N Al N Al N Al N Al N Al N Al N Al N Al N Al N Al N Al N Al N Al N Al N Al N Al N Al N Al N Al N Al N Al N Al N Al N Al N Al N Al N Al N Al N Al N Al N Al N Co Co Co Co Co Co Co Co Co Co Co Co Co Co Co Co Co Co Co Co Co Co Co Co Co Co Co Co Co Co Co Co Co Co Co Co Co Co Co Co Co Co Co Co Co Co Co Co Co Co Co Co Co Co Co Co Co Co Co Co Co Co Co Co Co Co Co Co Co Co", "substrate_atoms": 112, "positions_from_the_learned_potential_A": [[-6.21, 4.84, 7.15], [-6.2, 3.09, 6.95], [-7.75, 2.5, 7.72], [-7.76, 0.6, 7.78], [-7.76, 4.95, 9.63], [-7.76, 3.06, 9.59], [-9.31, 2.49, 10.47], [-9.31, 0.59, 10.48], [-6.2, 4.96, 12.27], [-6.2, 3.07, 12.27], [-7.75, 2.48, 13.17], [-7.75, 0.58, 13.17], [-7.75, 4.96, 14.96], [-7.75, 3.07, 14.96], [-9.3, 2.48, 15.85], [-9.3, 0.58, 15.85], [-6.2, 4.96, 17.65], [-6.2, 3.07, 17.65], [-7.75, 2.48, 18.54], [-7.75, 0.58, 18.54], [-7.76, 4.97, 20.34], [-7.77, 3.07, 20.32], [-9.32, 2.48, 21.2], [-9.31, 0.59, 21.27], [-6.2, 4.95, 23.03], [-6.22, 3.08, 22.95], [-7.78, 2.47, 23.8], [-7.73, 0.61, 23.92], [-3.1, 4.84, 7.15], [-3.1, 3.09, 6.95], [-4.65, 2.5, 7.72], [-4.65, 0.6, 7.78], [-4.65, 4.95, 9.63], [-4.65, 3.06, 9.59], [-6.2, 2.49, 10.47], [-6.2, 0.59, 10.48], [-3.1, 4.96, 12.27], [-3.1, 3.07, 12.27], [-4.65, 2.48, 13.17], [-4.65, 0.58, 13.17], [-4.65, 4.96, 14.96], [-4.65, 3.07, 14.96], [-6.2, 2.48, 15.85], [-6.2, 0.58, 15.85], [-3.1, 4.96, 17.65], [-3.1, 3.07, 17.65], [-4.65, 2.48, 18.54], [-4.65, 0.58, 18.54], [-4.65, 4.96, 20.33], [-4.65, 3.07, 20.32], [-6.21, 2.47, 21.17], [-6.21, 0.58, 21.23], [-3.1, 4.95, 23.03], [-3.08, 3.08, 22.95], [-4.65, 2.44, 23.73], [-4.65, 0.58, 23.86], [-0.0, 4.84, 7.15], [-0.0, 3.09, 6.95], [-1.55, 2.5, 7.72], [-1.55, 0.6, 7.78], [-1.55, 4.95, 9.63], [-1.55, 3.06, 9.59], [-3.1, 2.49, 10.47], [-3.1, 0.59, 10.48], [-0.0, 4.96, 12.27], [-0.0, 3.07, 12.27], [-1.55, 2.48, 13.17], [-1.55, 0.58, 13.17], [-1.55, 4.96, 14.96], [-1.55, 3.07, 14.96], [-3.1, 2.48, 15.85], [-3.1, 0.58, 15.85], [-0.0, 4.96, 17.65], [-0.0, 3.07, 17.65], [-1.55, 2.48, 18.54], [-1.55, 0.58, 18.54], [-1.54, 4.97, 20.34], [-1.53, 3.07, 20.32], [-3.09, 2.47, 21.17], [-3.1, 0.58, 21.23], [-12.4, 0.01, 23.1], [-12.38, 3.11, 22.99], [-1.52, 2.47, 23.8], [-1.57, 0.61, 23.92], [-9.31, 4.84, 7.15], [-9.31, 3.09, 6.95], [-10.86, 2.5, 7.72], [-10.86, 0.6, 7.78], [-10.86, 4.95, 9.63], [-10.86, 3.06, 9.59], [-0.0, 2.49, 10.47], [-0.0, 0.59, 10.48], [-9.3, 4.96, 12.27], [-9.3, 3.07, 12.27], [-10.86, 2.48, 13.17], [-10.86, 0.58, 13.17], [-10.86, 4.96, 14.96], [-10.86, 3.07, 14.96], [-12.41, 2.48, 15.85], [-12.41, 0.58, 15.85], [-9.3, 4.96, 17.65], [-9.3, 3.07, 17.65], [-10.86, 2.48, 18.54], [-10.86, 0.58, 18.54], [-10.86, 0.0, 20.34], [-10.85, 3.08, 20.32], [-12.39, 2.48, 21.2], [-12.4, 0.59, 21.28], [-9.31, 0.01, 23.09], [-9.33, 3.11, 22.99], [-10.85, 2.51, 23.9], [-10.85, 0.64, 24.04], [-12.1, 3.45, 36.25], [-10.86, 4.69, 34.5], [-12.1, 3.45, 32.76], [-10.86, 4.69, 31.01], [-12.1, 3.45, 29.26], [-10.86, 4.69, 27.52], [-12.1, 3.45, 25.77], [-9.62, 3.45, 36.25], [-8.37, 4.69, 34.5], [-9.62, 3.45, 32.76], [-8.37, 4.69, 31.01], [-9.62, 3.45, 29.26], [-8.37, 4.69, 27.52], [-9.62, 3.45, 25.77], [-7.13, 3.45, 36.25], [-5.89, 4.69, 34.5], [-7.13, 3.45, 32.76], [-5.89, 4.69, 31.01], [-7.13, 3.45, 29.26], [-5.89, 4.69, 27.52], [-7.13, 3.45, 25.77], [-4.65, 3.45, 36.25], [-3.41, 4.69, 34.5], [-4.65, 3.45, 32.76], [-3.41, 4.69, 31.01], [-4.65, 3.45, 29.26], [-3.41, 4.69, 27.52], [-4.65, 3.45, 25.77], [-2.17, 3.45, 36.25], [-0.93, 4.69, 34.5], [-2.17, 3.45, 32.76], [-0.93, 4.69, 31.01], [-2.17, 3.45, 29.26], [-0.93, 4.69, 27.52], [-2.17, 3.45, 25.77], [-12.1, 0.96, 36.25], [-10.86, 2.21, 34.5], [-12.1, 0.96, 32.76], [-10.86, 2.21, 31.01], [-12.1, 0.96, 29.26], [-10.86, 2.21, 27.52], [-12.1, 0.96, 25.77], [-9.62, 0.96, 36.25], [-8.37, 2.21, 34.5], [-9.62, 0.96, 32.76], [-8.37, 2.21, 31.01], [-9.62, 0.96, 29.26], [-8.37, 2.21, 27.52], [-9.62, 0.96, 25.77], [-7.13, 0.96, 36.25], [-5.89, 2.21, 34.5], [-7.13, 0.96, 32.76], [-5.89, 2.21, 31.01], [-7.13, 0.96, 29.26], [-5.89, 2.21, 27.52], [-7.13, 0.96, 25.77], [-4.65, 0.96, 36.25], [-3.41, 2.21, 34.5], [-4.65, 0.96, 32.76], [-3.41, 2.21, 31.01], [-4.65, 0.96, 29.26], [-3.41, 2.21, 27.52], [-4.65, 0.96, 25.77], [-2.17, 0.96, 36.25], [-0.93, 2.21, 34.5], [-2.17, 0.96, 32.76], [-0.93, 2.21, 31.01], [-2.17, 0.96, 29.26], [-0.93, 2.21, 27.52], [-2.17, 0.96, 25.77]], "relaxed_positions_A": [[-6.21, 4.84, 7.15], [-6.2, 3.09, 6.95], [-7.75, 2.5, 7.72], [-7.76, 0.6, 7.78], [-7.76, 4.95, 9.63], [-7.76, 3.06, 9.59], [-9.31, 2.49, 10.47], [-9.31, 0.59, 10.48], [-6.2, 4.96, 12.27], [-6.2, 3.07, 12.27], [-7.75, 2.48, 13.17], [-7.75, 0.58, 13.17], [-7.75, 4.96, 14.96], [-7.75, 3.07, 14.96], [-9.3, 2.48, 15.85], [-9.3, 0.58, 15.85], [-6.2, 4.96, 17.65], [-6.2, 3.07, 17.65], [-7.75, 2.48, 18.54], [-7.75, 0.58, 18.54], [-7.76, 4.97, 20.33], [-7.76, 3.07, 20.32], [-9.31, 2.48, 21.21], [-9.31, 0.59, 21.23], [-6.2, 4.98, 23.02], [-6.21, 3.1, 22.97], [-7.77, 2.47, 23.83], [-7.74, 0.62, 23.85], [-3.1, 4.84, 7.15], [-3.1, 3.09, 6.95], [-4.65, 2.5, 7.72], [-4.65, 0.6, 7.78], [-4.65, 4.95, 9.63], [-4.65, 3.06, 9.59], [-6.2, 2.49, 10.47], [-6.2, 0.59, 10.48], [-3.1, 4.96, 12.27], [-3.1, 3.07, 12.27], [-4.65, 2.48, 13.17], [-4.65, 0.58, 13.17], [-4.65, 4.96, 14.96], [-4.65, 3.07, 14.96], [-6.2, 2.48, 15.85], [-6.2, 0.58, 15.85], [-3.1, 4.96, 17.65], [-3.1, 3.07, 17.65], [-4.65, 2.48, 18.54], [-4.65, 0.58, 18.54], [-4.65, 4.97, 20.33], [-4.65, 3.07, 20.32], [-6.21, 2.48, 21.19], [-6.2, 0.59, 21.21], [-3.1, 4.98, 23.02], [-3.09, 3.1, 22.97], [-4.65, 2.46, 23.79], [-4.65, 0.61, 23.83], [-0.0, 4.84, 7.15], [-0.0, 3.09, 6.95], [-1.55, 2.5, 7.72], [-1.55, 0.6, 7.78], [-1.55, 4.95, 9.63], [-1.55, 3.06, 9.59], [-3.1, 2.49, 10.47], [-3.1, 0.59, 10.48], [0.0, 4.96, 12.27], [0.0, 3.07, 12.27], [-1.55, 2.48, 13.17], [-1.55, 0.58, 13.17], [-1.55, 4.96, 14.96], [-1.55, 3.07, 14.96], [-3.1, 2.48, 15.85], [-3.1, 0.58, 15.85], [0.0, 4.96, 17.65], [0.0, 3.07, 17.65], [-1.55, 2.48, 18.54], [-1.55, 0.58, 18.54], [-1.55, 4.97, 20.33], [-1.54, 3.07, 20.32], [-3.1, 2.47, 21.19], [-3.1, 0.59, 21.21], [-12.4, 0.02, 23.04], [-12.39, 3.11, 23.0], [-1.53, 2.47, 23.83], [-1.56, 0.62, 23.86], [-9.31, 4.84, 7.15], [-9.31, 3.09, 6.95], [-10.86, 2.5, 7.72], [-10.86, 0.6, 7.78], [-10.86, 4.95, 9.63], [-10.86, 3.06, 9.59], [-0.0, 2.49, 10.47], [-0.0, 0.59, 10.48], [-9.3, 4.96, 12.27], [-9.3, 3.07, 12.27], [-10.86, 2.48, 13.17], [-10.86, 0.58, 13.17], [-10.86, 4.96, 14.96], [-10.86, 3.07, 14.96], [-12.41, 2.48, 15.85], [-12.41, 0.58, 15.85], [-9.3, 4.96, 17.65], [-9.3, 3.07, 17.65], [-10.86, 2.48, 18.54], [-10.86, 0.58, 18.54], [-10.85, 0.0, 20.34], [-10.86, 3.08, 20.32], [-12.4, 2.48, 21.21], [-12.4, 0.59, 21.23], [-9.3, 0.02, 23.04], [-9.32, 3.11, 23.0], [-10.85, 2.48, 23.87], [-10.85, 0.64, 23.91], [-12.1, 3.45, 36.31], [-10.86, 4.69, 34.56], [-12.1, 3.45, 32.82], [-10.86, 4.69, 31.07], [-12.09, 3.43, 29.32], [-10.86, 4.64, 27.56], [-12.15, 3.38, 25.89], [-9.62, 3.45, 36.31], [-8.38, 4.69, 34.56], [-9.62, 3.45, 32.82], [-8.38, 4.69, 31.07], [-9.62, 3.43, 29.32], [-8.39, 4.69, 27.59], [-9.57, 3.38, 25.89], [-7.13, 3.45, 36.31], [-5.89, 4.69, 34.56], [-7.13, 3.45, 32.82], [-5.89, 4.69, 31.07], [-7.14, 3.44, 29.32], [-5.9, 4.76, 27.64], [-7.09, 3.48, 25.97], [-4.65, 3.45, 36.31], [-3.41, 4.69, 34.56], [-4.65, 3.45, 32.82], [-3.41, 4.69, 31.07], [-4.65, 3.45, 29.32], [-3.41, 4.76, 27.64], [-4.65, 3.55, 25.99], [-2.17, 3.45, 36.31], [-0.93, 4.69, 34.56], [-2.17, 3.45, 32.82], [-0.93, 4.69, 31.07], [-2.16, 3.44, 29.32], [-0.92, 4.69, 27.59], [-2.22, 3.48, 25.97], [-12.1, 0.96, 36.31], [-10.86, 2.2, 34.56], [-12.1, 0.96, 32.82], [-10.86, 2.2, 31.07], [-12.09, 0.95, 29.33], [-10.86, 2.14, 27.54], [-12.05, 0.86, 25.79], [-9.62, 0.96, 36.31], [-8.38, 2.2, 34.56], [-9.62, 0.96, 32.82], [-8.38, 2.2, 31.07], [-9.62, 0.95, 29.33], [-8.38, 2.17, 27.57], [-9.66, 0.86, 25.8], [-7.13, 0.96, 36.31], [-5.89, 2.2, 34.56], [-7.13, 0.96, 32.82], [-5.89, 2.2, 31.07], [-7.14, 0.97, 29.34], [-5.9, 2.21, 27.57], [-7.2, 0.93, 25.84], [-4.65, 0.96, 36.31], [-3.41, 2.2, 34.56], [-4.65, 0.96, 32.82], [-3.41, 2.2, 31.07], [-4.65, 0.99, 29.34], [-3.41, 2.21, 27.57], [-4.65, 0.97, 25.85], [-2.17, 0.96, 36.31], [-0.93, 2.2, 34.56], [-2.17, 0.96, 32.82], [-0.93, 2.2, 31.07], [-2.16, 0.97, 29.34], [-0.93, 2.17, 27.57], [-2.1, 0.93, 25.84]], "largest_force_eV_per_A": 0.063}, "notes_on_the_results": {"known_limit": "Against measurements of liquid metals on crystals with a gap, this method's works of separation did worse than predicting no change. They are those of ideal, clean faces, and can be many times the measured ones, above all on diamond, SiC and nitrides. "}, "run_times": ["structure search with the learned potential PET-MAD and D3 (182 atoms): 393 s on 16 vCPUs (AMD EPYC).", "r²SCAN+rVV10 potentials and edges of a bulk crystal in our DFT code (4 atoms): 4 s on 16 vCPUs (AMD EPYC).", "HSE06 band edges of a bulk crystal in our DFT code (4 atoms): 8 s on 16 vCPUs (Intel Xeon).", "r²SCAN+rVV10 relaxation of a slab in our DFT code, 3 runs (70 to 182 atoms): 69 to 1,740 s each on 16 vCPUs (AMD EPYC, Intel Xeon).", "r²SCAN+rVV10 single point of a slab in our DFT code (182 atoms): 551 s on 60 vCPUs (AMD EPYC).", "r²SCAN+rVV10 single point of a slab in our DFT code, 2 runs (70 to 112 atoms): 119 to 293 s each on 16 vCPUs (AMD EPYC, Intel Xeon)."]}